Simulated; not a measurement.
{"series": "Sn clusters on Si(111), with one H on each top Si atom", "what_changes": "the number of atoms", "about": "These values are gathered from the members' own records, and the series may have further members that aren't given here. A pair of members is compared in the methods that have both. The methods disagree on it if two put it in opposite orders, each by more than any stated margin, and it's otherwise too close to tell if one is within that margin. Signs are counted likewise. A percentage is null where the mean size is within the margin. Agreement between methods doesn't show that they're right.", "quantities": [{"quantity": "binding of the last atom, against a lone adatom, in eV", "methods_and_checks": ["Slab DFT in our DFT code, on the lowest flat and heaped clusters that a search with learned potentials and DFT found. Each semilocal method relaxed those, and any hybrid's or VASP's values are single points. A positive binding is a gain. One that breaks or much stretches a bond of the slab counts as reacted, and is used only where no other was found, or where most clusters react. A cluster is heaped if an atom sits on top of others, or stands over 1.2 Å above one and clearly further from the slab, so an upright one counts. Any other is called flat, and can be tilted, puckered or even three-dimensional. Either may be a saddle. This method missed our own marks against measurements. In r²SCAN+rVV10, dimers' binding on metals had a median error of 47% (0.09 eV; always guessing the measured median gives 34%), too strong in 6 of 14, with the right sign in 10 of 11 changes over 0.1 eV. Lone atoms' binding, nearly all on metals, had a median error of 26% (0.53 eV; always guessing the measured median gives 15%), too strong in 21 of 26, with the right sign in 48 of 62 changes over 0.1 eV. Whether the flat cluster of six is the lower gave the observed wetting in 50 of 59 pairs, and wrongly said 'wets' in 9 and 'does not wet' in 0, while guessing that metals alone are wetted gets 50. No nitride, silica or passivated face was among these. The search can miss a form's lowest cluster, and the slab, its mesh or a sheet's cell can be too small. A search of twice the effort from another seed, on 25 random pairs whose surface mostly stays intact, ended over 0.1 eV lower for 8 of 129 structures and as much higher for 1 (by at most 1.2 eV, or 11% of that one's binding against free atoms). It found 6 forms that the first hadn't, and missed 3. With a denser mesh (and a metal one layer thicker) or a wider sheet, the binding per atom of 12 clusters of four against free atoms moved by at most 0.09 eV (2%). Heaped less flat moved by at most 0.11 eV (10% of its mean size), but for one case whose new search missed the lowest heap, by 2.0 eV."], "members": [{"member": "2 atoms", "note": "A reacted structure lies 1.0 eV lower in r²SCAN+rVV10. In PBEsol its lone adatom is another, from a wider search. Its own record lists doubts.", "r²SCAN+rVV10": 1.57, "PBEsol": 1.61, "rev-vdW-DF2": 1.77, "HSE06+D3(BJ)": 1.58}, {"member": "3 atoms", "note": "A reacted structure lies 1.0 eV lower in r²SCAN+rVV10. In PBEsol its lone adatom is another, from a wider search. Its own record lists doubts.", "r²SCAN+rVV10": 2.24, "PBEsol": 2.02, "rev-vdW-DF2": 2.26}, {"member": "4 atoms", "note": "Its flat form's atoms differ in height by 0.9 Å, so that form isn't a level layer. In PBEsol its lone adatom is another, from a wider search. Its own record lists doubts.", "r²SCAN+rVV10": 2.61, "PBEsol": 2.26, "rev-vdW-DF2": 2.54}, {"member": "5 atoms", "note": "A reacted structure lies 0.4 eV lower in r²SCAN+rVV10. In PBEsol its lone adatom is another, from a wider search. Its own record lists doubts.", "r²SCAN+rVV10": 2.46, "PBEsol": 2.41, "rev-vdW-DF2": 2.38}, {"member": "6 atoms", "note": "Its flat form's atoms differ in height by 1.0 Å, so that form isn't a level layer. In PBEsol its lone adatom is another, from a wider search. Its own record lists doubts.", "r²SCAN+rVV10": 2.82, "PBEsol": 2.72, "rev-vdW-DF2": 2.73}], "agreement": {"margin": 0.05, "all methods": {"on_each_member's_sign": {"agree": 5, "disagree": 0}, "on_each_pair's_order": {"agree": 9, "disagree": 1}}, "PBEsol against r²SCAN+rVV10": {"on_each_member's_sign": {"agree": 5, "disagree": 0}, "on_each_pair's_order": {"agree": 9, "disagree": 1}, "mean_difference": -0.136, "mean_absolute_difference_as_percent_of_the_mean_size": 6.5, "mean_absolute_difference_in_changes_between_members_as_percent_of_their_mean_size": 33.1}, "rev-vdW-DF2 against r²SCAN+rVV10": {"on_each_member's_sign": {"agree": 5, "disagree": 0}, "on_each_pair's_order": {"agree": 10, "disagree": 0}, "mean_difference": -0.004, "mean_absolute_difference_as_percent_of_the_mean_size": 3.9, "mean_absolute_difference_in_changes_between_members_as_percent_of_their_mean_size": 23.7}}}, {"quantity": "heaped less flat, for the whole cluster (positive if flat is lower), in eV", "methods_and_checks": ["Slab DFT in our DFT code, on the lowest flat and heaped clusters that a search with learned potentials and DFT found. Each semilocal method relaxed those, and any hybrid's or VASP's values are single points. A positive binding is a gain. One that breaks or much stretches a bond of the slab counts as reacted, and is used only where no other was found, or where most clusters react. A cluster is heaped if an atom sits on top of others, or stands over 1.2 Å above one and clearly further from the slab, so an upright one counts. Any other is called flat, and can be tilted, puckered or even three-dimensional. Either may be a saddle. This method missed our own marks against measurements. In r²SCAN+rVV10, dimers' binding on metals had a median error of 47% (0.09 eV; always guessing the measured median gives 34%), too strong in 6 of 14, with the right sign in 10 of 11 changes over 0.1 eV. Lone atoms' binding, nearly all on metals, had a median error of 26% (0.53 eV; always guessing the measured median gives 15%), too strong in 21 of 26, with the right sign in 48 of 62 changes over 0.1 eV. Whether the flat cluster of six is the lower gave the observed wetting in 50 of 59 pairs, and wrongly said 'wets' in 9 and 'does not wet' in 0, while guessing that metals alone are wetted gets 50. No nitride, silica or passivated face was among these. The search can miss a form's lowest cluster, and the slab, its mesh or a sheet's cell can be too small. A search of twice the effort from another seed, on 25 random pairs whose surface mostly stays intact, ended over 0.1 eV lower for 8 of 129 structures and as much higher for 1 (by at most 1.2 eV, or 11% of that one's binding against free atoms). It found 6 forms that the first hadn't, and missed 3. With a denser mesh (and a metal one layer thicker) or a wider sheet, the binding per atom of 12 clusters of four against free atoms moved by at most 0.09 eV (2%). Heaped less flat moved by at most 0.11 eV (10% of its mean size), but for one case whose new search missed the lowest heap, by 2.0 eV."], "members": [{"member": "3 atoms", "note": "A reacted structure lies 1.0 eV lower in r²SCAN+rVV10. In PBEsol its lone adatom is another, from a wider search. Its own record lists doubts.", "r²SCAN+rVV10": -0.25, "rev-vdW-DF2": -0.39}, {"member": "4 atoms", "note": "Its flat form's atoms differ in height by 0.9 Å, so that form isn't a level layer. In PBEsol its lone adatom is another, from a wider search. Its own record lists doubts.", "r²SCAN+rVV10": 0.22, "PBEsol": 0.15, "rev-vdW-DF2": 0.2, "HSE06+D3(BJ)": 0.35}, {"member": "5 atoms", "note": "A reacted structure lies 0.4 eV lower in r²SCAN+rVV10. In PBEsol its lone adatom is another, from a wider search. Its own record lists doubts.", "r²SCAN+rVV10": -0.96, "PBEsol": -1.15, "rev-vdW-DF2": -0.97}, {"member": "6 atoms", "note": "Its flat form's atoms differ in height by 1.0 Å, so that form isn't a level layer. In PBEsol its lone adatom is another, from a wider search. Its own record lists doubts.", "r²SCAN+rVV10": -1.45, "rev-vdW-DF2": -1.29, "HSE06+D3(BJ)": -1.24}], "agreement": {"margin": 0.05, "all methods": {"on_each_member's_sign": {"agree": 4, "disagree": 0}, "on_each_pair's_order": {"agree": 6, "disagree": 0}}, "rev-vdW-DF2 against r²SCAN+rVV10": {"on_each_member's_sign": {"agree": 4, "disagree": 0}, "on_each_pair's_order": {"agree": 6, "disagree": 0}, "mean_difference": -0.0025, "mean_absolute_difference_as_percent_of_the_mean_size": 11.5, "mean_absolute_difference_in_changes_between_members_as_percent_of_their_mean_size": 15.9}, "PBEsol against r²SCAN+rVV10": {"on_each_member's_sign": {"agree": 2, "disagree": 0}, "on_each_pair's_order": {"agree": 1, "disagree": 0}, "mean_difference": -0.13, "mean_absolute_difference_as_percent_of_the_mean_size": 22.0, "mean_absolute_difference_in_changes_between_members_as_percent_of_their_mean_size": 10.2}, "HSE06+D3(BJ) against r²SCAN+rVV10": {"on_each_member's_sign": {"agree": 2, "disagree": 0}, "on_each_pair's_order": {"agree": 1, "disagree": 0}, "mean_difference": 0.17, "mean_absolute_difference_as_percent_of_the_mean_size": 20.4, "mean_absolute_difference_in_changes_between_members_as_percent_of_their_mean_size": 4.8}}}]}